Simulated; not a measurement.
{"material": "Cmcm BaZnOS(010) on I-42d CuAlS₂(101)", "family": "junctions of semiconductors and insulators", "design": {"substrate": "CuAlS2", "film": "BaZnOS", "fit": 1}, "method": "One abrupt interface between two stoichiometric slabs in vacuum, at 0 K, with the film strained to the substrate. Indices are on the axes of each space group's standard setting. Each crystal was relaxed beforehand in r²SCAN+rVV10 in VASP. The learned potential PET-MAD ranked its faces and endings, and with D3 chose the arrangement, and but for magnetic metals and some other magnets set the film's thinning and inner displacements and each slab's far face, which DFT holds as they are. r²SCAN+rVV10 in our DFT code (PAW, 480 eV, dipole correction) relaxed up to 6 Å on each side of the interface, and the same atoms of each slab alone, for up to three pairs of endings. The values are those of the pair with the highest work of separation less the cost of its two cuts, which is the potential's less what the bare slabs gain in DFT. Band edges are those of the unstrained bulk crystals in HSE06, plus any spin–orbit shift from r²SCAN in VASP, lined up by the atoms' potentials in each slab's middle, and followed to the interface along any field there.", "check_against_measurements": {"summary": "The valence offsets were compared with published measurements on 103 pairs, whatever face was measured, and the conduction offsets on 40, many of them derived from measured gaps. They were 0.91 and 0.93 eV off (root mean square). Half of the valence offsets were within 0.38 eV, but 19 missed by over 1 eV, and the worst by 3.9 eV. Sorted afterwards, those with a face that is said to be made neutral by a partly filled plane, or with a warning of a field, did no better than predicting no change, and those with a gap of over 6 eV were about 1.2 eV off. The work and the dipole are unchecked. About a fifth of the library was added after this comparison: most of its magnets, ordered alloys and semimetals, every crystal of over 24 atoms, and those with Pr, Nd or a noble gas.", "properties": {"valence offset": {"bar": "missed, with a mean error in a change of 0.92 eV, against a bar of 0.35 and 1.76 for predicting no change", "least_change_taken_as_resolved": "0.95 eV"}, "conduction offset": {"bar": "missed, with a mean error in a change of 0.70 eV, against a bar of 0.35 and 1.42 for predicting no change", "least_change_taken_as_resolved": "0.95 eV"}}}, "known_limit": "Our DFT code often warns that a k-mesh, which is shifted off Γ, lacks the crystal's symmetry. For 107 bulk crystals with that warning, the HSE06 gaps were within 0.1 eV of VASP's. Its effect on the slabs is untested.", "warnings": ["Nothing tests how far the two crystals would react in time, or whether this interface could be grown. Other faces, endings or oxygen contents can give very different values."], "substrate": {"formula": "CuAlS2", "space_group": "I-42d", "lattice_lengths_A": [5.277, 5.277, 10.446], "face": "(101)", "cells_in_the_ending": 1, "outer_planes_before_relaxing": "S, Al at 0.6 Å, S at 1.1 Å, Al at 1.7 Å", "on_the_relaxed_bare_face": "each element's outermost atom lies at a depth of 0.0 Å for S, 1.2 Å for Al and 2.8 Å for Cu", "hse06_gap_eV": 3.14, "r2scan_rvv10_gap_without_spin_orbit_coupling_eV": 2.24, "spin_orbit_coupling_included": true, "bare_ionisation_energy_eV": 6.51, "bare_electron_affinity_eV": 3.37}, "film": {"formula": "BaZnOS", "space_group": "Cmcm", "lattice_lengths_A": [3.932, 12.838, 6.094], "face": "(010)", "cells_in_the_ending": 1, "outer_planes_before_relaxing": "S, BaZn at 1.2 Å, O₂ at 2.5 Å", "on_the_relaxed_bare_face": "each element's outermost atom lies at a depth of 0.0 Å for S, 1.2 Å for Zn, 1.2 Å for Ba and 2.5 Å for O", "note": "The lattice lengths are the unstrained crystal's, and the bare levels the strained film's.", "hse06_gap_eV": 3.38, "r2scan_rvv10_gap_without_spin_orbit_coupling_eV": 2.62, "spin_orbit_coupling_included": true, "bare_ionisation_energy_eV": 6.4, "bare_electron_affinity_eV": 3.02}, "fit": "4 cells of BaZnOS(010) on 3 of CuAlS₂(101), with [201] along [1-3-1], in 92.6 Å² and 192 atoms; the film is strained by +0.7% and −4.0% in the plane and +1.0% along its normal", "values": {"valence_offset_eV": -1.51, "conduction_offset_eV": -1.26, "work_of_separation_J_per_m2": 0.73, "shortest_distance_across_A": 2.34, "interface_dipole_eV": -1.61, "alignment": "staggered (type II), with the lower conduction edge in BaZnOS and the higher valence edge in CuAlS₂"}, "standard_errors": {"valence_offset_eV": 0.28, "conduction_offset_eV": 0.28, "interface_dipole_eV": 0.41, "shortest_distance_across_A": 0.04}, "definitions": {"valence_offset_eV": "The film's valence edge less the substrate's.", "conduction_offset_eV": "The film's conduction edge less the substrate's.", "work_of_separation_J_per_m2": "The energy to part the interface into two relaxed slabs, with the film still strained.", "shortest_distance_across_A": "The shortest distance between an atom of the substrate and one of the film.", "interface_dipole_eV": "How far joining raises the film's levels against the substrate's, from where a common vacuum level puts them.", "standard_errors": "Rough allowances for tied endings, a field in a slab, charge in r²SCAN's bands or a semimetal's gap on the k-mesh. They aren't statistical, and leave out the method's own error."}, "search": ["the learned potential PET-MAD, with D3's dispersion, relaxed 32 placings of 2 pairs of endings, and has a work of separation of 0.75 J/m² for this one", "CuAlS₂ ends, before relaxing and in one cell of its face, in S, Al at 0.6 Å, S at 1.1 Å, Al at 1.7 Å", "BaZnOS ends, before relaxing and in one cell of its face, in S, BaZn at 1.2 Å, O₂ at 2.5 Å"], "other_endings": ["in the same DFT with CuAlS₂ ending in Cu, S at 0.6 Å, Cu at 1.2 Å, S at 1.8 Å, which ranks 0.00 J/m² behind: valence offset −0.94 eV, conduction offset −0.70 eV, dipole −0.79 eV and work of separation 0.73 J/m², with a bare ionisation energy of 6.24 eV for CuAlS₂ and S–Cu nearest across (its joined cell's furthest atom, of Cu, moved 0.77 Å)", "another pair of endings ties with the first, in this ranking or in the potential's alone, so its values could have come first"], "bonding": "shortest distance across 2.34 Å (S–Al, the film's atom first); contacts within 1.17 times their covalent radii and 0.7 Å of both atoms' shortest: S–Al 3.2 per nm² at 2.34–2.45 Å, Ba–S 4.3 per nm² at 3.03–3.37 Å", "structure": {"cell_A": [[7.916, 5.852, 0.0], [-7.916, 5.852, 0.0], [0.0, 0.0, 51.2]], "symbols": "Cu S Cu S Al S Al S Cu S Cu S Al S Al S Cu S Cu S Al S Al S Cu S Cu S Al S Al S Cu S Cu S Al S Al S Cu S Cu S Al S Al S Cu S Cu S Al S Al S Cu S Cu S Al S Al S Cu S Cu S Al S Al S Cu S Cu S Al S Al S Cu S Cu S Al S Al S Cu S Cu S Al S Al S S Ba Zn O O Zn Ba S S Ba Zn O O Zn Ba S S Ba Zn O O Zn Ba S S Ba Zn O O Zn Ba S S Ba Zn O O Zn Ba S S Ba Zn O O Zn Ba S S Ba Zn O O Zn Ba S S Ba Zn O O Zn Ba S S Ba Zn O O Zn Ba S S Ba Zn O O Zn Ba S S Ba Zn O O Zn Ba S S Ba Zn O O Zn Ba S", "substrate_atoms": 96, "positions_from_the_learned_potential_A": [[2.54, 8.54, 7.51], [0.99, 9.83, 6.9], [-5.6, 5.25, 8.14], [-1.21, 7.38, 8.44], [0.09, 9.24, 8.84], [-3.89, 5.11, 9.56], [2.63, 6.91, 10.14], [1.31, 8.65, 10.69], [-5.28, 4.57, 11.3], [-1.35, 6.33, 11.89], [-0.0, 8.09, 12.48], [-3.96, 4.01, 13.1], [-0.0, 11.61, 13.66], [1.35, 7.52, 14.25], [2.64, 9.28, 14.84], [-6.6, 5.17, 15.4], [-0.0, 6.94, 16.01], [3.92, 8.71, 16.6], [-0.0, 10.47, 17.19], [1.32, 6.39, 17.81], [2.64, 8.13, 18.37], [1.35, 9.89, 18.96], [-5.28, 5.81, 19.54], [-1.32, 7.53, 20.1], [-0.03, 9.32, 20.7], [-3.96, 5.21, 21.25], [2.55, 7.0, 21.78], [1.26, 8.77, 22.5], [-5.39, 4.78, 22.93], [-1.3, 6.33, 23.81], [-0.16, 8.23, 24.18], [-4.19, 4.23, 24.68], [-2.74, 8.54, 7.51], [3.62, 3.98, 6.9], [4.95, 5.25, 8.14], [1.43, 1.53, 8.44], [2.72, 3.39, 8.84], [6.67, 5.11, 9.56], [-2.65, 6.91, 10.14], [-3.97, 8.65, 10.69], [5.28, 4.57, 11.3], [-6.63, 6.33, 11.89], [2.64, 2.23, 12.48], [-1.32, 9.86, 13.1], [2.64, 5.75, 13.66], [-3.92, 7.52, 14.25], [-2.64, 9.28, 14.84], [3.96, 5.17, 15.4], [-5.28, 6.94, 16.01], [-1.35, 8.71, 16.6], [2.64, 4.61, 17.19], [-3.96, 6.39, 17.81], [-2.64, 8.13, 18.37], [3.99, 4.04, 18.96], [5.27, 5.81, 19.55], [1.32, 1.71, 20.11], [2.69, 3.45, 20.77], [6.62, 5.29, 21.27], [-2.51, 6.88, 21.96], [-3.79, 8.74, 22.46], [5.3, 4.74, 23.02], [-6.52, 6.53, 23.66], [2.81, 2.35, 24.21], [-1.33, 10.07, 24.79], [-0.1, 2.68, 7.51], [-1.65, 3.98, 6.9], [-0.33, 5.25, 8.14], [4.07, 7.38, 8.44], [-2.55, 3.39, 8.84], [1.39, 5.11, 9.56], [-0.01, 1.06, 10.14], [-1.33, 2.8, 10.69], [-0.0, 4.57, 11.3], [3.92, 6.33, 11.89], [-2.64, 2.23, 12.48], [1.32, 4.01, 13.1], [-2.64, 5.75, 13.66], [-1.28, 1.66, 14.25], [-0.0, 3.42, 14.84], [-1.32, 5.17, 15.4], [5.28, 6.94, 16.01], [1.28, 2.85, 16.6], [-2.64, 4.61, 17.19], [6.6, 6.39, 17.81], [-0.0, 2.28, 18.37], [-1.28, 4.04, 18.96], [0.0, 5.8, 19.55], [3.99, 7.59, 20.09], [-2.52, 3.44, 20.84], [1.27, 5.18, 21.3], [-0.0, 1.22, 21.94], [-1.32, 2.92, 22.75], [0.1, 4.68, 23.18], [3.91, 6.4, 23.51], [-3.03, 2.4, 24.19], [1.72, 4.26, 24.7], [0.49, 10.61, 44.3], [0.49, 1.83, 43.08], [-5.45, 4.76, 43.12], [-5.45, 6.24, 41.78], [2.47, 9.12, 41.79], [-1.49, 1.83, 40.46], [0.5, 10.61, 40.44], [0.49, 1.83, 39.27], [-5.44, 4.76, 37.83], [2.47, 1.83, 36.67], [0.49, 10.61, 36.61], [0.49, 0.37, 35.31], [0.49, 9.15, 35.31], [0.49, 1.83, 34.0], [6.43, 4.76, 33.94], [2.47, 1.83, 32.78], [0.48, 10.56, 31.34], [0.51, 1.82, 30.26], [-5.45, 4.74, 30.16], [-5.39, 6.21, 28.88], [2.47, 9.16, 28.79], [-1.41, 1.83, 27.73], [0.5, 10.64, 27.41], [0.42, 1.8, 26.51], [-3.47, 4.76, 44.3], [-3.46, 7.68, 43.08], [-1.49, 4.76, 43.12], [-1.49, 6.24, 41.78], [-1.49, 3.27, 41.79], [2.47, 1.83, 40.46], [-3.46, 4.76, 40.44], [-3.46, 7.69, 39.27], [-1.48, 4.76, 37.83], [-1.49, 7.69, 36.67], [-3.46, 4.76, 36.61], [-3.46, 6.22, 35.31], [-3.46, 3.3, 35.31], [-3.46, 7.69, 34.0], [-5.44, 4.76, 33.94], [-1.49, 7.69, 32.78], [-3.47, 4.78, 31.38], [-3.48, 7.7, 30.22], [-1.49, 4.83, 30.17], [-1.53, 6.25, 28.73], [-1.51, 3.34, 28.95], [2.4, 1.82, 27.59], [-3.46, 4.78, 27.55], [-3.73, 7.64, 26.13], [4.45, 4.76, 44.3], [4.45, 7.68, 43.08], [6.43, 4.76, 43.12], [6.43, 6.24, 41.78], [-1.49, 9.12, 41.79], [2.47, 7.68, 40.46], [4.46, 4.76, 40.44], [4.45, 7.69, 39.27], [6.43, 4.76, 37.83], [-1.49, 1.83, 36.67], [4.45, 4.76, 36.61], [4.45, 6.22, 35.31], [4.45, 3.3, 35.31], [4.45, 7.69, 34.0], [2.47, 4.76, 33.94], [-1.49, 1.83, 32.78], [4.45, 4.74, 31.39], [4.47, 7.67, 30.25], [-1.52, 10.55, 30.13], [6.4, 6.2, 28.96], [-1.57, 9.18, 28.68], [2.58, 7.71, 27.5], [4.42, 4.71, 27.31], [4.66, 7.63, 26.46], [0.49, 4.76, 44.3], [0.49, 7.68, 43.08], [2.47, 4.76, 43.12], [2.47, 6.24, 41.78], [2.47, 3.27, 41.79], [-1.49, 7.68, 40.46], [0.5, 4.76, 40.44], [0.49, 7.69, 39.27], [2.47, 4.76, 37.83], [2.47, 7.69, 36.67], [0.49, 4.76, 36.61], [0.49, 6.22, 35.31], [0.49, 3.3, 35.31], [0.49, 7.69, 34.0], [-1.49, 4.76, 33.94], [2.47, 7.69, 32.78], [0.51, 4.81, 31.33], [0.5, 7.69, 30.16], [2.51, 4.79, 30.12], [2.49, 6.22, 28.75], [2.52, 3.32, 28.84], [-1.53, 7.71, 27.41], [0.48, 4.71, 27.51], [0.57, 7.66, 26.3]], "relaxed_positions_A": [[2.54, 8.54, 7.51], [0.99, 9.83, 6.9], [-5.6, 5.25, 8.14], [-1.21, 7.38, 8.44], [0.09, 9.24, 8.84], [-3.89, 5.11, 9.56], [2.63, 6.91, 10.14], [1.31, 8.65, 10.69], [-5.28, 4.57, 11.3], [-1.35, 6.33, 11.89], [0.0, 8.09, 12.48], [-3.96, 4.01, 13.1], [0.0, 11.61, 13.66], [1.35, 7.52, 14.25], [2.64, 9.28, 14.84], [-6.6, 5.17, 15.4], [0.0, 6.94, 16.01], [3.92, 8.71, 16.6], [0.0, 10.47, 17.19], [1.32, 6.39, 17.81], [2.64, 8.13, 18.37], [1.35, 9.89, 18.96], [-5.28, 5.82, 19.53], [-1.32, 7.53, 20.11], [-0.02, 9.32, 20.7], [-3.96, 5.21, 21.25], [2.56, 7.0, 21.8], [1.27, 8.78, 22.52], [-5.38, 4.78, 22.94], [-1.28, 6.35, 23.79], [-0.15, 8.23, 24.18], [-4.17, 4.24, 24.68], [-2.74, 8.54, 7.51], [3.62, 3.98, 6.9], [4.95, 5.25, 8.14], [1.43, 1.53, 8.44], [2.72, 3.39, 8.84], [6.67, 5.11, 9.56], [-2.65, 6.91, 10.14], [-3.97, 8.65, 10.69], [5.28, 4.57, 11.3], [-6.63, 6.33, 11.89], [2.64, 2.23, 12.48], [-1.32, 9.86, 13.1], [2.64, 5.75, 13.66], [-3.92, 7.52, 14.25], [-2.64, 9.28, 14.84], [3.96, 5.17, 15.4], [-5.28, 6.94, 16.01], [-1.35, 8.71, 16.6], [2.64, 4.61, 17.19], [-3.96, 6.39, 17.81], [-2.64, 8.13, 18.37], [3.99, 4.04, 18.96], [5.27, 5.81, 19.55], [1.32, 1.71, 20.12], [2.69, 3.45, 20.75], [6.62, 5.28, 21.28], [-2.55, 6.89, 21.95], [-3.8, 8.75, 22.47], [5.31, 4.75, 23.02], [-6.52, 6.53, 23.68], [2.81, 2.34, 24.21], [-1.33, 10.06, 24.81], [-0.1, 2.68, 7.51], [-1.65, 3.98, 6.9], [-0.33, 5.25, 8.14], [4.07, 7.38, 8.44], [-2.55, 3.39, 8.84], [1.39, 5.11, 9.56], [-0.01, 1.06, 10.14], [-1.33, 2.8, 10.69], [-0.0, 4.57, 11.3], [3.92, 6.33, 11.89], [-2.64, 2.23, 12.48], [1.32, 4.01, 13.1], [-2.64, 5.75, 13.66], [-1.28, 1.66, 14.25], [0.0, 3.42, 14.84], [-1.32, 5.17, 15.4], [5.28, 6.94, 16.01], [1.28, 2.85, 16.6], [-2.64, 4.61, 17.19], [6.6, 6.39, 17.81], [0.0, 2.28, 18.37], [-1.28, 4.04, 18.96], [0.0, 5.79, 19.55], [3.98, 7.58, 20.1], [-2.53, 3.43, 20.82], [1.27, 5.18, 21.3], [-0.01, 1.22, 21.95], [-1.32, 2.93, 22.75], [0.11, 4.68, 23.18], [3.91, 6.4, 23.54], [-3.03, 2.41, 24.19], [1.71, 4.25, 24.73], [0.47, 10.61, 44.32], [0.47, 1.83, 43.1], [-5.47, 4.76, 43.14], [-5.47, 6.24, 41.81], [2.45, 9.12, 41.82], [-1.51, 1.83, 40.48], [0.48, 10.61, 40.47], [0.47, 1.83, 39.29], [-5.46, 4.76, 37.85], [2.45, 1.83, 36.7], [0.47, 10.61, 36.64], [0.47, 0.37, 35.33], [0.47, 9.15, 35.33], [0.47, 1.83, 34.02], [6.41, 4.76, 33.96], [2.45, 1.83, 32.81], [0.46, 10.55, 31.36], [0.48, 1.82, 30.27], [-5.47, 4.74, 30.18], [-5.42, 6.22, 28.91], [2.45, 9.16, 28.82], [-1.44, 1.83, 27.75], [0.47, 10.64, 27.43], [0.39, 1.8, 26.54], [-3.49, 4.76, 44.32], [-3.48, 7.68, 43.1], [-1.51, 4.76, 43.14], [-1.51, 6.24, 41.81], [-1.51, 3.27, 41.82], [2.45, 1.83, 40.48], [-3.48, 4.76, 40.47], [-3.48, 7.68, 39.29], [-1.51, 4.76, 37.85], [-1.51, 7.68, 36.7], [-3.48, 4.76, 36.64], [-3.48, 6.22, 35.33], [-3.48, 3.29, 35.33], [-3.48, 7.68, 34.02], [-5.46, 4.76, 33.96], [-1.51, 7.68, 32.81], [-3.49, 4.78, 31.39], [-3.5, 7.7, 30.22], [-1.51, 4.83, 30.19], [-1.55, 6.26, 28.76], [-1.53, 3.34, 28.98], [2.38, 1.82, 27.6], [-3.48, 4.78, 27.59], [-3.73, 7.64, 26.16], [4.43, 4.76, 44.32], [4.43, 7.68, 43.1], [6.41, 4.76, 43.14], [6.41, 6.24, 41.81], [-1.51, 9.12, 41.82], [2.45, 7.68, 40.48], [4.43, 4.76, 40.47], [4.43, 7.68, 39.29], [6.41, 4.76, 37.85], [-1.51, 1.83, 36.7], [4.43, 4.76, 36.64], [4.43, 6.22, 35.33], [4.43, 3.29, 35.33], [4.43, 7.68, 34.02], [2.45, 4.76, 33.96], [-1.51, 1.83, 32.81], [4.43, 4.74, 31.41], [4.44, 7.67, 30.26], [-1.54, 10.55, 30.14], [6.38, 6.21, 28.99], [-1.58, 9.18, 28.7], [2.56, 7.71, 27.51], [4.4, 4.71, 27.32], [4.64, 7.65, 26.49], [0.47, 4.76, 44.32], [0.47, 7.68, 43.1], [2.45, 4.76, 43.14], [2.45, 6.24, 41.81], [2.45, 3.27, 41.82], [-1.51, 7.68, 40.48], [0.48, 4.76, 40.47], [0.47, 7.68, 39.29], [2.45, 4.76, 37.85], [2.45, 7.68, 36.7], [0.47, 4.76, 36.64], [0.47, 6.22, 35.33], [0.47, 3.29, 35.33], [0.47, 7.68, 34.02], [-1.51, 4.76, 33.96], [2.45, 7.68, 32.81], [0.5, 4.81, 31.35], [0.48, 7.69, 30.14], [2.5, 4.79, 30.13], [2.47, 6.22, 28.79], [2.52, 3.32, 28.86], [-1.56, 7.7, 27.42], [0.46, 4.71, 27.54], [0.56, 7.65, 26.33]], "largest_force_eV_per_A": 0.038}, "run_times": ["structure search with the learned potential PET-MAD and D3 (192 atoms): 452 s on 16 vCPUs (AMD EPYC).", "r²SCAN+rVV10 potentials and edges of a bulk crystal in our DFT code, 2 runs (8 atoms): 6 to 7 s each on 16 vCPUs (AMD EPYC, Intel Xeon).", "HSE06 band edges of a bulk crystal in our DFT code, 2 runs (8 atoms): 10 to 15 s each on 16 vCPUs (AMD EPYC).", "r²SCAN+rVV10 relaxation of a slab in our DFT code, 5 runs (96 to 192 atoms): 30 to 590 s each on 16 vCPUs (AMD EPYC, Intel Xeon).", "r²SCAN+rVV10 single point of a slab in our DFT code, 5 runs (96 to 192 atoms): 37 to 315 s each on 16 vCPUs (AMD EPYC, Intel Xeon)."]}